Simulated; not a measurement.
{"formula": "Y6SeO12", "space_group": "R-3", "property": "dielectric response", "method": {"name": "r²SCAN perturbation theory, at 0 K", "program": "dft", "known_error": "In our tests against measurements, in r²SCAN, electronic permittivities of main-group and closed-shell compounds were typically 4% too high (65 crystals), and static ones under 20 were 4% off (85, mostly measured at room temperature)."}, "notes": ["The indices and the reflectance, at normal incidence, hold well below the gap and above the vibrations, and the polarisability is by Clausius and Mossotti's relation. A single permittivity is a mean over directions, and the single index and the reflectance follow from the mean electronic permittivity. The principal indices are listed lowest first, and the birefringence is their spread.", "Tensors have x along a and y in the plane of a and b, and a Born tensor is that of the atom at its site's listed position, with a row for each direction of the field. An element's sites are numbered in the structure's order.", "The listed frequencies are harmonic, at Γ and transverse, with each degenerate set given once. Stability away from Γ wasn't calculated.", "The remaining notes are on the crystal's structure and ground state.", "The gap in r²SCAN is typically 20 to 30% too narrow, by our tests."], "values": {"static_permittivity": 15.2, "electronic_permittivity": 3.99, "ionic_permittivity": 11.2, "refractive_index": 2.0, "principal_refractive_indices": [1.987, 2.002, 2.002], "birefringence": 0.015, "reflectance_below_the_gap": 0.111, "electronic_polarisability_Å3_per_formula_unit": 29.8, "static_permittivity_tensor": [[15.6, 0, 0], [0, 15.6, 0], [0, 0, 14.3]], "electronic_permittivity_tensor": [[4.01, 0, 0], [0, 4.01, 0], [0, 0, 3.95]], "born_charges_e": [{"site": "Y", "mean": 3.78, "tensor": [[4.06, 0.2, -0.28], [0.15, 3.52, 0.02], [-0.4, 0.22, 3.78]]}, {"site": "Se", "mean": 5.1, "tensor": [[5.43, -0.03, 0], [0.03, 5.43, 0], [0, 0, 4.43]]}, {"site": "O1", "mean": -2.52, "tensor": [[-2.67, -0.23, -0.1], [-0.22, -2.53, 0.11], [-0.12, 0.04, -2.35]]}, {"site": "O2", "mean": -2.12, "tensor": [[-1.83, 0.27, -0.18], [0.3, -2.36, 0.45], [-0.22, 0.53, -2.16]]}], "infrared_active_frequencies_cm-1": [132, 157, 181, 191, 235, 261, 304, 337, 361, 368, 411, 417, 453, 477, 490, 557, 570, 597], "permittivity_that_each_adds": [0.08, 0.73, 2.84, 1.11, 0.37, 0.0, 0.2, 1.06, 0.87, 1.04, 2.55, 0.03, 0.12, 0.04, 0.06, 0.02, 0.02, 0.05], "other_optical_frequencies_cm-1": [116, 144, 160, 176, 206, 215, 249, 287, 351, 355, 404, 451, 460, 473, 537, 554, 646, 660], "highest_polar_longitudinal_frequency_cm-1": 664}, "structure": {"cell": {"a": 9.664, "c": 9.29}, "sites": [["Y", "18f", 0.045, 0.2554, 0.6456], ["Se", "3a", 0, 0, 0], ["O", "18f", 0.0337, 0.2266, 0.4033], ["O", "18f", 0.0436, 0.1772, 0.8925]], "relaxed_in": "r²SCAN", "starting_structure": "a guess, made by putting other elements into another crystal's structure, and relaxing or resizing it with learned potentials"}, "ground_state": {"method": "r²SCAN", "program": "dft", "energy_above_hull_meV_per_atom": 8, "magnetic_order": "none"}, "notes_on_the_results": {"notes": ["Of the 11.2 that the ions add to the mean permittivity, 2.84 comes from the vibration at 181 cm⁻¹ (kinetic energy 45% O, 33% Y and 22% Se), 2.55 from that at 411 cm⁻¹ (61% O, 28% Se and 12% Y) and 1.11 from that at 191 cm⁻¹ (42% Se, 31% O and 27% Y). The lowest vibration that adds 0.1 or more is at 157 cm⁻¹ (85% Y), and adds 0.73. The polar vibrations' mean frequency, weighted by what each adds and taken over inverse squares, is 238 cm⁻¹.", "The lowest optical vibration's kinetic energy is 92% Y, and the highest one's 100% O.", "The structure's symmetry forbids piezoelectricity."]}, "run_times": {"this_property": ["r²SCAN DFPT Γ-point phonons, permittivity and Born charges with their ground state (19 atoms, 81 k-points, further k-points of its own for the field's response): 54 s on 16 vCPUs (AMD EPYC)."]}}